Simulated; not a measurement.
{"material": "F-43m GaN(110) on Pn-3m SiC₂N₄(110)", "family": "junctions of semiconductors and insulators", "design": {"substrate": "SiC2N4", "film": "GaN F-43m", "fit": 1}, "method": "One abrupt interface between two stoichiometric slabs in vacuum, at 0 K, with the film strained to the substrate. Indices are on the axes of each space group's standard setting. Each crystal was relaxed beforehand in r²SCAN+rVV10 in VASP. The learned potential PET-MAD ranked its faces and endings, and with D3 chose the arrangement, and but for magnetic metals and some other magnets set the film's thinning and inner displacements and each slab's far face, which DFT holds as they are. r²SCAN+rVV10 in our DFT code (PAW, 480 eV, dipole correction) relaxed up to 6 Å on each side of the interface, and the same atoms of each slab alone, for up to three pairs of endings. The values are those of the pair with the highest work of separation less the cost of its two cuts, which is the potential's less what the bare slabs gain in DFT. Band edges are those of the unstrained bulk crystals in HSE06, plus any spin–orbit shift from r²SCAN in VASP, lined up by the atoms' potentials in each slab's middle, and followed to the interface along any field there.", "check_against_measurements": {"summary": "The valence offsets were compared with published measurements on 103 pairs, whatever face was measured, and the conduction offsets on 40, many of them derived from measured gaps. They were 0.91 and 0.93 eV off (root mean square). Half of the valence offsets were within 0.38 eV, but 19 missed by over 1 eV, and the worst by 3.9 eV. Sorted afterwards, those with a face that is said to be made neutral by a partly filled plane, or with a warning of a field, did no better than predicting no change, and those with a gap of over 6 eV were about 1.2 eV off. The work and the dipole are unchecked. About a fifth of the library was added after this comparison: most of its magnets, ordered alloys and semimetals, every crystal of over 24 atoms, and those with Pr, Nd or a noble gas.", "properties": {"valence offset": {"bar": "missed, with a mean error in a change of 0.92 eV, against a bar of 0.35 and 1.76 for predicting no change", "least_change_taken_as_resolved": "0.95 eV"}, "conduction offset": {"bar": "missed, with a mean error in a change of 0.70 eV, against a bar of 0.35 and 1.42 for predicting no change", "least_change_taken_as_resolved": "0.95 eV"}}}, "known_limit": "Our DFT code often warns that a k-mesh, which is shifted off Γ, lacks the crystal's symmetry. For 107 bulk crystals with that warning, the HSE06 gaps were within 0.1 eV of VASP's. Its effect on the slabs is untested.", "warnings": ["Nothing tests how far the two crystals would react in time, or whether this interface could be grown. Other faces, endings or oxygen contents can give very different values."], "caution": "Some of these results are doubtful; see the notes after them.", "substrate": {"formula": "SiC2N4", "space_group": "Pn-3m", "lattice_lengths_A": [6.639, 6.639, 6.639], "face": "(110)", "cells_in_the_ending": 1, "outer_planes_before_relaxing": "N, C at 1.0 Å, N at 2.0 Å (the cut goes through a plane of N₂, and leaves it partly filled, with N)", "on_the_relaxed_bare_face": "each element's outermost atom lies at a depth of 0.0 Å for N, 0.0 Å for C and 0.7 Å for Si", "hse06_gap_eV": 5.56, "r2scan_rvv10_gap_without_spin_orbit_coupling_eV": 4.79, "spin_orbit_coupling_included": false, "bare_ionisation_energy_eV": 7.18, "bare_electron_affinity_eV": 1.62}, "film": {"formula": "GaN", "space_group": "F-43m", "lattice_lengths_A": [4.497, 4.497, 4.497], "face": "(110)", "cells_in_the_ending": 1, "outer_planes_before_relaxing": "GaN, GaN at 1.6 Å", "on_the_relaxed_bare_face": "each element's outermost atom lies at a depth of 0.0 Å for N and 0.2 Å for Ga", "note": "The lattice lengths are the unstrained crystal's, and the bare levels the strained film's.", "hse06_gap_eV": 3.0, "r2scan_rvv10_gap_without_spin_orbit_coupling_eV": 2.14, "spin_orbit_coupling_included": true, "bare_ionisation_energy_eV": 6.71, "bare_electron_affinity_eV": 3.71}, "fit": "4 cells of GaN(110) on 1 of SiC₂N₄(110), with [1-10] along [001], in 62.3 Å² and 152 atoms; the film is strained by +4.4% and +4.4% in the plane and −1.9% along its normal", "values": {"valence_offset_eV": 0.17, "conduction_offset_eV": -2.39, "work_of_separation_J_per_m2": 0.29, "shortest_distance_across_A": 2.02, "interface_dipole_eV": -0.31, "alignment": "straddling (type I), with the lower conduction edge in GaN and the higher valence edge in GaN"}, "standard_errors": {"valence_offset_eV": 0.19, "conduction_offset_eV": 0.19, "interface_dipole_eV": 0.19}, "definitions": {"valence_offset_eV": "The film's valence edge less the substrate's.", "conduction_offset_eV": "The film's conduction edge less the substrate's.", "work_of_separation_J_per_m2": "The energy to part the interface into two relaxed slabs, with the film still strained.", "shortest_distance_across_A": "The shortest distance between an atom of the substrate and one of the film.", "interface_dipole_eV": "How far joining raises the film's levels against the substrate's, from where a common vacuum level puts them.", "standard_errors": "Rough allowances for tied endings, a field in a slab, charge in r²SCAN's bands or a semimetal's gap on the k-mesh. They aren't statistical, and leave out the method's own error."}, "search": ["the learned potential PET-MAD, with D3's dispersion, relaxed 32 placings, and has a work of separation of 0.21 J/m² for this one", "SiC₂N₄ ends, before relaxing and in one cell of its face, in N, C at 1.0 Å, N at 2.0 Å (the cut goes through a plane of N₂, and leaves it partly filled, with N)", "GaN ends, before relaxing and in one cell of its face, in GaN, GaN at 1.6 Å"], "other_endings": [], "bonding": "shortest distance across 2.02 Å (Ga–N, the film's atom first); contacts within 1.17 times their covalent radii and 0.7 Å of both atoms' shortest: Ga–N 3.2 per nm² at 2.02–2.08 Å, Ga–Si 1.6 per nm² at 2.49 Å", "structure": {"cell_A": [[6.639, 0.0, 0.0], [0.0, 9.39, 0.0], [0.0, 0.0, 50.4]], "symbols": "N C N Si Si C C N N N N N N C C N N Si Si C C N N N N N N C C N N Si Si C C N N N N N N C C N N Si Si C C N N N N N C N Ga N Ga N Ga N Ga N Ga N Ga N Ga N Ga N Ga N Ga N Ga N Ga N Ga N Ga N Ga N Ga N Ga N Ga N Ga N Ga N Ga N Ga N Ga N Ga N Ga N Ga N Ga N Ga N Ga N Ga N Ga N Ga N Ga N Ga N Ga N Ga N Ga N Ga N Ga N Ga N Ga N Ga N Ga N Ga N Ga N Ga N Ga N Ga N", "substrate_atoms": 56, "positions_from_the_learned_potential_A": [[1.83, 4.97, 6.64], [1.46, 5.06, 7.75], [1.13, 5.14, 8.98], [6.59, 5.15, 10.08], [3.69, 0.44, 10.61], [4.73, 7.36, 10.21], [5.07, 2.67, 9.97], [3.88, 8.24, 10.46], [5.46, 6.46, 10.0], [4.66, 1.5, 9.86], [5.55, 3.74, 10.04], [2.43, 1.0, 11.51], [0.52, 5.23, 11.67], [1.7, 0.45, 12.33], [1.46, 4.98, 12.4], [0.97, 0.0, 13.14], [2.35, 4.69, 13.14], [0.0, 0.0, 14.51], [3.32, 4.69, 14.51], [4.98, 2.35, 14.51], [4.98, 7.04, 14.51], [4.29, 3.33, 14.51], [5.67, 1.37, 14.51], [4.29, 6.06, 14.51], [5.67, 8.02, 14.51], [2.35, 4.69, 15.87], [0.97, 0.0, 15.87], [1.66, 4.69, 16.86], [1.66, 0.0, 16.86], [0.97, 4.69, 17.84], [2.35, 0.0, 17.84], [0.0, 4.69, 19.2], [3.32, 0.0, 19.2], [4.98, 7.04, 19.2], [4.98, 2.35, 19.2], [4.29, 8.02, 19.2], [5.67, 6.06, 19.2], [4.29, 1.37, 19.2], [5.67, 3.33, 19.2], [2.37, 9.31, 20.6], [0.94, 4.77, 20.65], [1.6, 0.4, 21.38], [1.6, 5.3, 21.47], [0.83, 0.9, 22.18], [2.28, 5.91, 22.31], [6.56, 0.73, 23.57], [3.61, 5.4, 23.15], [4.72, 2.93, 23.45], [5.12, 7.62, 23.64], [3.87, 3.81, 23.31], [5.49, 2.05, 23.51], [4.64, 6.5, 23.75], [5.68, 8.65, 23.5], [0.85, 0.71, 25.0], [2.12, 0.76, 25.0], [3.3, 0.73, 25.11], [2.13, 1.87, 43.57], [3.79, 1.03, 43.76], [0.47, 4.44, 42.31], [2.13, 3.33, 42.28], [2.13, 2.1, 40.68], [0.47, 0.96, 40.7], [0.47, 4.46, 39.15], [2.13, 3.32, 39.15], [2.13, 2.11, 37.59], [0.47, 0.97, 37.59], [3.79, 4.46, 36.03], [2.13, 3.32, 36.03], [2.13, 2.11, 34.47], [3.79, 0.97, 34.47], [0.47, 4.46, 32.91], [2.13, 3.32, 32.91], [2.12, 2.11, 31.34], [0.46, 0.97, 31.35], [0.44, 4.46, 29.82], [2.11, 3.32, 29.8], [2.12, 2.08, 28.19], [0.46, 0.97, 28.21], [0.44, 4.25, 26.97], [2.11, 3.43, 26.76], [2.13, 6.57, 43.57], [3.79, 5.73, 43.76], [0.47, 9.13, 42.31], [2.13, 8.03, 42.28], [2.13, 6.8, 40.68], [0.47, 5.65, 40.7], [0.47, 9.15, 39.15], [2.13, 8.01, 39.15], [2.13, 6.81, 37.59], [0.47, 5.66, 37.59], [3.79, 9.15, 36.03], [2.13, 8.01, 36.03], [2.13, 6.81, 34.47], [3.79, 5.66, 34.47], [0.47, 9.15, 32.91], [2.13, 8.01, 32.91], [2.12, 6.82, 31.35], [0.46, 5.67, 31.36], [0.46, 9.15, 29.79], [2.12, 8.01, 29.83], [2.11, 6.8, 28.21], [0.44, 5.69, 28.25], [0.45, 8.96, 26.79], [2.1, 8.01, 26.79], [5.45, 1.87, 43.57], [0.47, 1.03, 43.76], [3.79, 4.44, 42.31], [5.45, 3.33, 42.28], [5.45, 2.1, 40.68], [3.79, 0.96, 40.7], [3.79, 4.46, 39.15], [5.45, 3.32, 39.15], [5.45, 2.11, 37.59], [3.79, 0.97, 37.59], [0.47, 4.46, 36.03], [5.45, 3.32, 36.03], [5.45, 2.11, 34.47], [0.47, 0.97, 34.47], [3.79, 4.46, 32.91], [5.45, 3.32, 32.91], [5.44, 2.1, 31.35], [3.78, 0.97, 31.36], [3.78, 4.45, 29.84], [5.43, 3.29, 29.8], [5.43, 2.06, 28.17], [3.77, 0.98, 28.21], [3.77, 4.26, 26.98], [5.42, 3.4, 26.74], [5.45, 6.57, 43.57], [0.47, 5.73, 43.76], [3.79, 9.13, 42.31], [5.45, 8.03, 42.28], [5.45, 6.8, 40.68], [3.79, 5.65, 40.7], [3.79, 9.15, 39.15], [5.45, 8.01, 39.15], [5.45, 6.81, 37.59], [3.79, 5.66, 37.59], [0.47, 9.15, 36.03], [5.45, 8.01, 36.03], [5.45, 6.81, 34.47], [0.47, 5.66, 34.47], [3.79, 9.15, 32.91], [5.45, 8.01, 32.91], [5.44, 6.82, 31.34], [3.78, 5.67, 31.37], [3.78, 9.16, 29.79], [5.44, 8.02, 29.8], [5.43, 6.83, 28.17], [3.78, 5.69, 28.26], [3.74, 8.99, 26.75], [5.42, 8.08, 26.73]], "relaxed_positions_A": [[1.83, 4.97, 6.64], [1.46, 5.06, 7.75], [1.13, 5.14, 8.98], [6.59, 5.15, 10.08], [3.69, 0.44, 10.61], [4.73, 7.36, 10.21], [5.07, 2.67, 9.97], [3.88, 8.24, 10.46], [5.46, 6.46, 10.0], [4.66, 1.5, 9.86], [5.55, 3.74, 10.04], [2.43, 1.0, 11.51], [0.52, 5.23, 11.67], [1.7, 0.45, 12.33], [1.46, 4.98, 12.4], [0.97, 0.0, 13.14], [2.35, 4.69, 13.14], [0.0, 0.0, 14.51], [3.32, 4.69, 14.51], [4.98, 2.35, 14.51], [4.98, 7.04, 14.51], [4.29, 3.33, 14.51], [5.67, 1.37, 14.51], [4.29, 6.06, 14.51], [5.67, 8.02, 14.51], [2.35, 4.69, 15.87], [0.97, 0.0, 15.87], [1.66, 4.69, 16.86], [1.66, 0.0, 16.86], [0.97, 4.69, 17.84], [2.35, 0.0, 17.84], [0.0, 4.69, 19.2], [3.32, 0.0, 19.2], [4.98, 7.04, 19.2], [4.98, 2.35, 19.2], [4.29, 8.02, 19.2], [5.67, 6.06, 19.2], [4.29, 1.37, 19.2], [5.67, 3.33, 19.2], [2.37, 9.33, 20.57], [0.97, 4.68, 20.58], [1.37, 0.36, 21.11], [1.29, 4.85, 21.73], [0.38, 0.78, 21.64], [1.62, 4.99, 22.89], [5.98, 0.7, 22.98], [3.13, 5.31, 23.69], [4.68, 3.22, 22.9], [4.29, 7.81, 23.14], [4.31, 4.37, 22.84], [5.04, 2.07, 22.88], [3.47, 6.94, 23.32], [5.06, 8.7, 22.89], [0.33, 0.67, 24.4], [1.59, 0.79, 24.41], [2.77, 0.82, 24.58], [1.65, 1.84, 42.94], [3.31, 1.0, 43.14], [-0.01, 4.41, 41.69], [1.65, 3.3, 41.65], [1.65, 2.07, 40.05], [-0.01, 0.93, 40.08], [-0.01, 4.43, 38.52], [1.65, 3.29, 38.52], [1.65, 2.08, 36.96], [-0.01, 0.94, 36.96], [3.31, 4.43, 35.4], [1.65, 3.29, 35.4], [1.65, 2.08, 33.84], [3.31, 0.94, 33.84], [-0.01, 4.43, 32.28], [1.65, 3.29, 32.28], [1.65, 2.08, 30.72], [-0.01, 0.94, 30.73], [-0.02, 4.43, 29.2], [1.64, 3.29, 29.19], [1.64, 2.06, 27.59], [-0.03, 0.96, 27.6], [-0.07, 4.24, 26.33], [1.61, 3.44, 26.26], [1.65, 6.54, 42.94], [3.31, 5.7, 43.14], [-0.01, 9.1, 41.69], [1.65, 8.0, 41.65], [1.65, 6.77, 40.05], [-0.01, 5.62, 40.08], [-0.01, 9.13, 38.52], [1.65, 7.98, 38.52], [1.65, 6.78, 36.96], [-0.01, 5.63, 36.96], [3.31, 9.13, 35.4], [1.65, 7.98, 35.4], [1.65, 6.78, 33.84], [3.31, 5.63, 33.84], [-0.01, 9.13, 32.28], [1.65, 7.98, 32.28], [1.65, 6.77, 30.73], [-0.01, 5.64, 30.74], [-0.02, 9.13, 29.16], [1.64, 7.99, 29.21], [1.63, 6.76, 27.62], [-0.05, 5.68, 27.63], [-0.05, 8.99, 26.15], [1.61, 8.05, 26.26], [4.97, 1.84, 42.94], [-0.01, 1.0, 43.14], [3.31, 4.41, 41.69], [4.97, 3.3, 41.65], [4.97, 2.07, 40.05], [3.31, 0.93, 40.08], [3.31, 4.43, 38.52], [4.97, 3.29, 38.52], [4.97, 2.08, 36.96], [3.31, 0.94, 36.96], [-0.01, 4.43, 35.4], [4.97, 3.29, 35.4], [4.97, 2.08, 33.84], [-0.01, 0.94, 33.84], [3.31, 4.43, 32.28], [4.97, 3.29, 32.28], [4.97, 2.08, 30.72], [3.31, 0.94, 30.73], [3.31, 4.43, 29.14], [4.96, 3.28, 29.18], [4.93, 2.07, 27.56], [3.29, 0.95, 27.62], [3.25, 4.43, 26.02], [4.9, 3.44, 26.2], [4.97, 6.54, 42.94], [-0.01, 5.7, 43.14], [3.31, 9.1, 41.69], [4.97, 8.0, 41.65], [4.97, 6.77, 40.05], [3.31, 5.62, 40.08], [3.31, 9.13, 38.52], [4.97, 7.98, 38.52], [4.97, 6.78, 36.96], [3.31, 5.63, 36.96], [-0.01, 9.13, 35.4], [4.97, 7.98, 35.4], [4.97, 6.78, 33.84], [-0.01, 5.63, 33.84], [3.31, 9.13, 32.28], [4.97, 7.98, 32.28], [4.97, 6.78, 30.72], [3.31, 5.63, 30.72], [3.3, 9.13, 29.17], [4.96, 7.99, 29.19], [4.93, 6.81, 27.56], [3.29, 5.67, 27.61], [3.26, 9.01, 26.13], [4.93, 8.1, 26.14]], "largest_force_eV_per_A": 0.052}, "notes_on_the_results": {"warnings": ["The slab of SiC₂N₄ carries a field, by which its levels are put 1.26 eV higher at the interface than in its middle. The values are less sure for that.", "Alone, the slab of SiC₂N₄ has states deep in its gap, as a face that isn't fully reconstructed does. Its bare levels, the dipole and the work may therefore be far from a real surface's, and so may the line-up where the crystals hardly bond.", "The joined cell has next to no gap in r²SCAN, so the offsets depend on how the states there are filled.", "The joined cell has rearranged, moving an atom of N in SiC₂N₄ by 2.8 Å, and another search could end elsewhere.", "Alone, the slab of SiC₂N₄ has rearranged, moving an atom of N by 3.5 Å. Its bare levels are that slab's, and the work is measured against it."]}, "run_times": ["structure search with the learned potential PET-MAD and D3 (152 atoms): 633 s on 16 vCPUs (AMD EPYC).", "r²SCAN+rVV10 potentials and edges of a bulk crystal in our DFT code, 2 runs (2 to 14 atoms): 5 to 6 s each on 16 vCPUs (AMD EPYC).", "HSE06 band edges of a bulk crystal in our DFT code, 2 runs (2 to 14 atoms): 4 to 7 s each on 16 vCPUs (AMD EPYC).", "r²SCAN+rVV10 relaxation of a slab in our DFT code, 4 runs (56 to 152 atoms): 75 to 1,826 s each on 16 vCPUs (AMD EPYC, Intel Xeon).", "r²SCAN+rVV10 single point of a slab in our DFT code, 3 runs (56 to 152 atoms): 25 to 139 s each on 16 vCPUs (AMD EPYC)."]}